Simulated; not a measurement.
{"material": "I4₁/a SrMoO₄(001) on R-3 La₄Ti₃O₁₂(10-14)", "family": "junctions of semiconductors and insulators", "design": {"substrate": "La4Ti3O12", "film": "SrMoO4", "fit": 1}, "method": "One abrupt interface between two stoichiometric slabs in vacuum, at 0 K, with the film strained to the substrate. Indices are on the axes of each space group's standard setting. Each crystal was relaxed beforehand in r²SCAN+rVV10 in VASP. The learned potential PET-MAD ranked its faces and endings, and with D3 chose the arrangement, and but for magnetic metals and some other magnets set the film's thinning and inner displacements and each slab's far face, which DFT holds as they are. r²SCAN+rVV10 in our DFT code (PAW, 480 eV, dipole correction) relaxed up to 6 Å on each side of the interface, and the same atoms of each slab alone, for up to three pairs of endings. The values are those of the pair with the highest work of separation less the cost of its two cuts, which is the potential's less what the bare slabs gain in DFT. Band edges are those of the unstrained bulk crystals in HSE06, plus any spin–orbit shift from r²SCAN in VASP, lined up by the atoms' potentials in each slab's middle, and followed to the interface along any field there.", "check_against_measurements": {"summary": "The valence offsets were compared with published measurements on 103 pairs, whatever face was measured, and the conduction offsets on 40, many of them derived from measured gaps. They were 0.91 and 0.93 eV off (root mean square). Half of the valence offsets were within 0.38 eV, but 19 missed by over 1 eV, and the worst by 3.9 eV. Sorted afterwards, those with a face that is said to be made neutral by a partly filled plane, or with a warning of a field, did no better than predicting no change, and those with a gap of over 6 eV were about 1.2 eV off. The work and the dipole are unchecked. About a fifth of the library was added after this comparison: most of its magnets, ordered alloys and semimetals, every crystal of over 24 atoms, and those with Pr, Nd or a noble gas.", "properties": {"valence offset": {"bar": "missed, with a mean error in a change of 0.92 eV, against a bar of 0.35 and 1.76 for predicting no change", "least_change_taken_as_resolved": "0.95 eV"}, "conduction offset": {"bar": "missed, with a mean error in a change of 0.70 eV, against a bar of 0.35 and 1.42 for predicting no change", "least_change_taken_as_resolved": "0.95 eV"}}}, "known_limit": "Our DFT code often warns that a k-mesh, which is shifted off Γ, lacks the crystal's symmetry. For 107 bulk crystals with that warning, the HSE06 gaps were within 0.1 eV of VASP's. Its effect on the slabs is untested.", "warnings": ["Nothing tests how far the two crystals would react in time, or whether this interface could be grown. Other faces, endings or oxygen contents can give very different values."], "caution": "Some of these results are doubtful; see the notes after them.", "substrate": {"formula": "La4Ti3O12", "space_group": "R-3", "lattice_lengths_A": [5.55, 5.55, 26.082], "face": "(10-14)", "cells_in_the_ending": 1, "outer_planes_before_relaxing": "LaO, O at 0.6 Å, TiO at 1.0 Å, LaO at 1.5 Å (the cut goes through a plane of La₂O₃, and leaves it partly filled, with LaO)", "on_the_relaxed_bare_face": "each element's outermost atom lies at a depth of 0.0 Å for O, 0.5 Å for La and 1.2 Å for Ti", "hse06_gap_eV": 4.5, "r2scan_rvv10_gap_without_spin_orbit_coupling_eV": 3.38, "spin_orbit_coupling_included": true, "bare_ionisation_energy_eV": 5.94, "bare_electron_affinity_eV": 1.44}, "film": {"formula": "SrMoO4", "space_group": "I4_1/a", "lattice_lengths_A": [5.392, 5.392, 11.893], "face": "(001)", "cells_in_the_ending": 1, "outer_planes_before_relaxing": "O₂, SrMo at 1.0 Å, O₂ at 2.0 Å, O₂ at 3.0 Å", "on_the_relaxed_bare_face": "each element's outermost atom lies at a depth of 0.0 Å for O, 1.0 Å for Sr and 1.0 Å for Mo", "note": "The lattice lengths are the unstrained crystal's, and the bare levels the strained film's.", "hse06_gap_eV": 5.18, "r2scan_rvv10_gap_without_spin_orbit_coupling_eV": 4.1, "spin_orbit_coupling_included": true, "bare_ionisation_energy_eV": 8.2, "bare_electron_affinity_eV": 3.02}, "fit": "2 cells of SrMoO₄(001) on 1 of La₄Ti₃O₁₂(10-14), with [100] along [1-210], in 59.9 Å² and 179 atoms; the film is strained by +2.9% and +0.2% in the plane and −1.1% along its normal", "values": {"valence_offset_eV": -1.48, "conduction_offset_eV": -0.79, "work_of_separation_J_per_m2": 0.99, "shortest_distance_across_A": 2.35, "interface_dipole_eV": 0.79, "alignment": "staggered (type II), with the lower conduction edge in SrMoO₄ and the higher valence edge in La₄Ti₃O₁₂"}, "standard_errors": {}, "definitions": {"valence_offset_eV": "The film's valence edge less the substrate's.", "conduction_offset_eV": "The film's conduction edge less the substrate's.", "work_of_separation_J_per_m2": "The energy to part the interface into two relaxed slabs, with the film still strained.", "shortest_distance_across_A": "The shortest distance between an atom of the substrate and one of the film.", "interface_dipole_eV": "How far joining raises the film's levels against the substrate's, from where a common vacuum level puts them."}, "search": ["the learned potential PET-MAD, with D3's dispersion, relaxed 32 placings of 2 pairs of endings, and has a work of separation of 1.13 J/m² for this one", "La₄Ti₃O₁₂ ends, before relaxing and in one cell of its face, in LaO, O at 0.6 Å, TiO at 1.0 Å, LaO at 1.5 Å (the cut goes through a plane of La₂O₃, and leaves it partly filled, with LaO)", "SrMoO₄ ends, before relaxing and in one cell of its face, in O₂, SrMo at 1.0 Å, O₂ at 2.0 Å, O₂ at 3.0 Å"], "other_endings": ["in the same DFT with La₄Ti₃O₁₂ ending in O, LaO at 0.5 Å, TiO at 1.2 Å, LaO at 1.7 Å (the cut goes through a plane of La₂O₂, and leaves it partly filled, with LaO), which ranks 0.07 J/m² behind: valence offset −1.27 eV, conduction offset −0.58 eV, dipole +0.07 eV and work of separation 0.87 J/m², with a bare ionisation energy of 6.87 eV for La₄Ti₃O₁₂ and O–Ti nearest across (its joined cell's furthest atom, of O, moved 0.83 Å)"], "bonding": "shortest distance across 2.35 Å (Sr–O, the film's atom first); contacts within 1.17 times their covalent radii and 0.7 Å of both atoms' shortest: Sr–O 5.0 per nm² at 2.35–2.73 Å, O–Ti 1.7 per nm² at 2.39 Å, O–La 5.0 per nm² at 2.51–2.67 Å", "structure": {"cell_A": [[5.55, 0.0, 0.0], [0.0, 10.8, 0.0], [0.0, 0.0, 53.76]], "symbols": "La O O Ti O O La O O Ti O O La O O Ti O La O O La O Ti O O La O O Ti O O La O O Ti O La O O La O Ti O O La O O Ti O O La O O Ti O La O O La O Ti O O La O O Ti O O La O O Ti O La O O La O Ti O O La O O Ti O O La O O Ti O O La O O Sr Mo O O O O Sr Mo O O O O Sr Mo O O O O Sr Mo O O O O Sr Mo O O O O Sr Mo O O O O Sr Mo O O O O Sr Mo O O O O Sr Mo O O O O Sr Mo O O O O Sr Mo O O O O Sr Mo O O O O Sr Mo O O O O Sr Mo O O", "substrate_atoms": 95, "positions_from_the_learned_potential_A": [[5.2, 3.06, 7.06], [5.12, 5.25, 6.57], [4.41, 0.73, 7.6], [5.39, 6.6, 7.75], [1.58, 10.66, 7.89], [5.28, 8.52, 7.71], [2.61, 8.47, 8.42], [1.39, 6.42, 8.62], [1.19, 3.18, 8.6], [5.47, 10.43, 8.59], [4.17, 6.46, 9.06], [4.1, 3.35, 9.01], [2.75, 1.23, 9.45], [0.04, 1.12, 9.9], [3.86, 9.8, 9.83], [0.08, 3.11, 10.17], [1.11, 9.56, 10.28], [2.77, 5.04, 10.4], [2.55, 7.53, 10.79], [0.35, 4.85, 10.8], [0.01, 7.34, 10.99], [1.74, 2.7, 11.18], [2.74, 9.2, 11.52], [4.41, 2.78, 11.68], [2.99, 0.45, 11.98], [5.54, 0.2, 12.12], [4.38, 8.87, 12.44], [4.01, 6.05, 12.49], [2.77, 2.25, 12.72], [1.54, 9.25, 12.95], [1.17, 6.42, 13.0], [5.55, 4.16, 13.3], [2.45, 4.06, 13.37], [1.23, 1.69, 13.78], [2.77, 6.06, 13.89], [4.0, 2.02, 14.23], [0.0, 7.91, 14.51], [5.18, 10.45, 14.59], [3.14, 7.69, 14.72], [2.77, 10.23, 14.79], [4.32, 5.33, 15.08], [5.55, 1.28, 15.42], [1.55, 5.66, 15.53], [0.32, 3.28, 15.94], [2.77, 3.18, 16.01], [1.6, 0.92, 16.31], [1.24, 8.9, 16.36], [0.0, 5.1, 16.59], [4.31, 1.3, 16.82], [3.95, 9.27, 16.87], [2.77, 7.01, 17.17], [5.23, 6.92, 17.23], [4.0, 4.54, 17.65], [0.0, 8.91, 17.75], [1.23, 4.87, 18.1], [2.77, 10.76, 18.38], [2.41, 2.5, 18.45], [0.37, 10.54, 18.59], [0.0, 2.28, 18.66], [1.55, 8.18, 18.95], [2.77, 4.13, 19.29], [4.32, 8.51, 19.39], [3.1, 6.13, 19.81], [0.0, 6.04, 19.88], [4.38, 3.77, 20.18], [4.01, 0.95, 20.22], [2.77, 7.95, 20.46], [1.55, 4.17, 20.69], [1.17, 1.31, 20.78], [5.55, 9.94, 21.1], [2.49, 9.76, 21.17], [1.2, 7.4, 21.48], [2.82, 0.99, 21.68], [3.98, 7.69, 21.91], [0.02, 2.83, 22.22], [5.19, 5.31, 22.36], [3.08, 2.64, 22.46], [2.79, 5.12, 22.95], [4.38, 0.44, 22.84], [5.49, 7.03, 22.99], [1.66, 0.46, 23.38], [0.21, 9.03, 23.47], [2.78, 8.97, 23.66], [1.5, 6.81, 24.09], [1.27, 3.66, 24.22], [0.04, 10.63, 24.6], [4.27, 6.97, 24.41], [4.04, 3.87, 24.68], [2.89, 1.7, 24.88], [5.51, 1.66, 25.33], [3.91, 10.25, 25.25], [0.01, 3.63, 25.53], [1.08, 9.81, 25.9], [0.41, 5.14, 26.5], [0.3, 7.43, 26.01], [1.54, 3.88, 47.19], [5.38, 0.82, 47.19], [3.46, 2.36, 46.22], [0.68, 5.05, 46.21], [4.93, 4.19, 45.3], [1.99, 0.52, 45.31], [1.97, 3.16, 44.31], [4.95, 1.55, 44.31], [3.46, 5.05, 43.35], [0.68, 2.35, 43.37], [5.47, 3.61, 42.38], [1.45, 1.1, 42.38], [4.23, 1.1, 41.39], [2.69, 3.61, 41.38], [0.69, 5.05, 40.41], [3.46, 2.35, 40.4], [2.17, 1.61, 39.42], [4.76, 3.09, 39.42], [4.75, 0.4, 38.44], [2.17, 4.31, 38.44], [0.69, 2.35, 37.46], [3.46, 5.05, 37.47], [2.69, 0.91, 36.48], [4.23, 3.8, 36.48], [1.46, 3.8, 35.5], [5.47, 0.91, 35.5], [3.46, 2.35, 34.52], [0.69, 5.05, 34.51], [4.94, 4.31, 33.54], [1.98, 0.39, 33.54], [1.99, 3.08, 32.49], [4.97, 1.55, 32.53], [3.46, 5.05, 31.64], [0.7, 2.31, 31.56], [5.4, 3.55, 30.61], [1.46, 1.1, 30.5], [4.23, 0.99, 29.47], [2.72, 3.65, 29.56], [0.7, 10.52, 28.4], [3.49, 2.35, 28.61], [2.28, 1.7, 27.5], [4.76, 3.06, 27.61], [1.54, 9.28, 47.19], [5.38, 6.22, 47.19], [3.46, 7.76, 46.22], [0.68, 10.45, 46.21], [4.93, 9.59, 45.3], [1.99, 5.92, 45.31], [1.97, 8.56, 44.31], [4.95, 6.95, 44.31], [3.46, 10.45, 43.35], [0.68, 7.75, 43.37], [5.47, 9.01, 42.38], [1.45, 6.5, 42.38], [4.23, 6.5, 41.39], [2.69, 9.01, 41.38], [0.69, 10.45, 40.41], [3.46, 7.75, 40.4], [2.17, 7.01, 39.42], [4.76, 8.49, 39.42], [4.75, 5.8, 38.44], [2.17, 9.71, 38.44], [0.69, 7.75, 37.46], [3.46, 10.45, 37.47], [2.69, 6.31, 36.48], [4.23, 9.2, 36.48], [1.46, 9.2, 35.5], [5.47, 6.31, 35.5], [3.46, 7.75, 34.52], [0.69, 10.45, 34.51], [4.94, 9.71, 33.54], [1.98, 5.79, 33.54], [1.94, 8.56, 32.56], [4.96, 7.01, 32.52], [3.46, 10.48, 31.61], [0.67, 7.81, 31.57], [5.4, 9.04, 30.58], [1.53, 6.58, 30.59], [4.23, 6.45, 29.67], [2.56, 9.12, 29.67], [0.71, 5.01, 28.83], [3.38, 7.79, 28.84], [2.17, 7.08, 27.77], [4.63, 8.55, 27.84]], "relaxed_positions_A": [[5.2, 3.06, 7.06], [5.12, 5.25, 6.57], [4.41, 0.73, 7.6], [5.39, 6.6, 7.75], [1.58, 10.66, 7.89], [5.28, 8.52, 7.71], [2.61, 8.47, 8.42], [1.39, 6.42, 8.62], [1.19, 3.18, 8.6], [5.47, 10.43, 8.59], [4.17, 6.46, 9.06], [4.1, 3.35, 9.01], [2.75, 1.23, 9.45], [0.04, 1.12, 9.9], [3.86, 9.8, 9.83], [0.08, 3.11, 10.17], [1.11, 9.56, 10.28], [2.77, 5.04, 10.4], [2.55, 7.53, 10.79], [0.35, 4.85, 10.8], [0.01, 7.34, 10.99], [1.74, 2.7, 11.18], [2.74, 9.2, 11.52], [4.41, 2.78, 11.68], [2.99, 0.45, 11.98], [5.54, 0.2, 12.12], [4.38, 8.87, 12.44], [4.01, 6.05, 12.49], [2.77, 2.25, 12.72], [1.54, 9.25, 12.95], [1.17, 6.42, 13.0], [5.55, 4.16, 13.3], [2.45, 4.06, 13.37], [1.23, 1.69, 13.78], [2.77, 6.06, 13.89], [4.0, 2.02, 14.23], [0.0, 7.91, 14.51], [5.18, 10.45, 14.59], [3.14, 7.69, 14.72], [2.77, 10.23, 14.79], [4.32, 5.33, 15.08], [5.55, 1.28, 15.42], [1.55, 5.66, 15.53], [0.32, 3.28, 15.94], [2.77, 3.18, 16.01], [1.6, 0.92, 16.31], [1.24, 8.9, 16.36], [0.0, 5.1, 16.59], [4.31, 1.3, 16.82], [3.95, 9.27, 16.87], [2.77, 7.01, 17.17], [5.23, 6.92, 17.23], [4.0, 4.54, 17.65], [0.0, 8.91, 17.75], [1.23, 4.87, 18.1], [2.77, 10.76, 18.38], [2.41, 2.5, 18.45], [0.37, 10.54, 18.59], [0.0, 2.28, 18.66], [1.55, 8.18, 18.95], [2.77, 4.13, 19.29], [4.32, 8.51, 19.39], [3.1, 6.13, 19.81], [0.0, 6.04, 19.88], [4.38, 3.77, 20.18], [4.01, 0.95, 20.22], [2.77, 7.95, 20.46], [1.56, 4.19, 20.71], [1.19, 1.29, 20.77], [5.55, 9.93, 21.06], [2.54, 9.75, 21.21], [1.19, 7.4, 21.49], [2.81, 1.0, 21.66], [3.93, 7.61, 21.94], [0.01, 2.84, 22.21], [5.19, 5.31, 22.39], [3.05, 2.65, 22.43], [2.78, 5.13, 22.86], [4.48, 0.55, 22.9], [5.49, 7.02, 23.01], [1.7, 0.45, 23.36], [0.14, 9.05, 23.39], [2.8, 8.95, 23.7], [1.51, 6.83, 24.1], [1.32, 3.65, 24.23], [0.06, 10.61, 24.48], [4.31, 6.99, 24.47], [4.14, 3.75, 24.65], [2.89, 1.71, 24.86], [5.76, 1.59, 25.54], [3.99, 10.32, 25.3], [0.09, 3.56, 25.56], [1.16, 9.7, 25.75], [0.44, 5.07, 26.55], [0.37, 7.37, 26.06], [1.52, 3.87, 47.21], [5.36, 0.81, 47.21], [3.44, 2.35, 46.25], [0.67, 5.04, 46.23], [4.92, 4.18, 45.32], [1.97, 0.51, 45.33], [1.95, 3.15, 44.33], [4.93, 1.54, 44.34], [3.44, 5.04, 43.37], [0.67, 2.34, 43.39], [5.45, 3.6, 42.4], [1.44, 1.09, 42.4], [4.21, 1.09, 41.41], [2.68, 3.6, 41.41], [0.67, 5.04, 40.43], [3.44, 2.34, 40.42], [2.15, 1.6, 39.45], [4.74, 3.09, 39.45], [4.74, 0.39, 38.47], [2.15, 4.3, 38.47], [0.67, 2.34, 37.49], [3.44, 5.04, 37.49], [2.67, 0.9, 36.51], [4.21, 3.79, 36.51], [1.44, 3.79, 35.53], [5.45, 0.9, 35.52], [3.44, 2.34, 34.55], [0.67, 5.04, 34.54], [4.93, 4.3, 33.56], [1.96, 0.38, 33.56], [1.98, 3.08, 32.54], [4.96, 1.53, 32.58], [3.45, 5.06, 31.65], [0.68, 2.31, 31.6], [5.38, 3.56, 30.65], [1.41, 1.14, 30.5], [4.16, 0.98, 29.54], [2.71, 3.69, 29.61], [0.45, 10.88, 27.8], [3.49, 2.38, 28.69], [2.34, 1.77, 27.48], [4.84, 2.99, 27.73], [1.52, 9.27, 47.21], [5.36, 6.21, 47.21], [3.44, 7.75, 46.25], [0.67, 10.44, 46.23], [4.92, 9.58, 45.32], [1.97, 5.91, 45.33], [1.95, 8.55, 44.33], [4.93, 6.94, 44.34], [3.44, 10.44, 43.37], [0.67, 7.74, 43.39], [5.45, 9.0, 42.4], [1.44, 6.49, 42.4], [4.21, 6.49, 41.41], [2.68, 9.01, 41.41], [0.67, 10.45, 40.43], [3.44, 7.75, 40.42], [2.15, 7.0, 39.45], [4.74, 8.49, 39.45], [4.74, 5.79, 38.47], [2.15, 9.7, 38.47], [0.67, 7.74, 37.49], [3.44, 10.44, 37.49], [2.67, 6.3, 36.51], [4.21, 9.19, 36.51], [1.44, 9.19, 35.53], [5.45, 6.3, 35.52], [3.44, 7.74, 34.55], [0.67, 10.45, 34.54], [4.93, 9.7, 33.56], [1.96, 5.79, 33.56], [1.92, 8.56, 32.63], [4.95, 6.97, 32.62], [3.43, 10.46, 31.6], [0.66, 7.78, 31.65], [5.38, 8.98, 30.66], [1.5, 6.53, 30.68], [4.26, 6.46, 29.69], [2.59, 9.05, 29.75], [0.72, 5.02, 28.88], [3.42, 7.8, 28.85], [2.22, 7.05, 27.8], [4.64, 8.6, 27.82]], "largest_force_eV_per_A": 0.027}, "notes_on_the_results": {"warnings": ["La₄Ti₃O₁₂'s bare levels, and so the dipole, are those of its partly filled plane, and may be far from a real surface's. So may the line-up, where the crystals hardly bond."]}, "run_times": ["structure search with the learned potential PET-MAD and D3 (179 atoms): 577 s on 16 vCPUs (AMD EPYC).", "r²SCAN+rVV10 potentials and edges of a bulk crystal in our DFT code, 2 runs (12 to 19 atoms): 8 to 10 s each on 16 vCPUs (AMD EPYC, Intel Xeon).", "HSE06 band edges of a bulk crystal in our DFT code (19 atoms): 15 s on 60 vCPUs (AMD EPYC).", "HSE06 band edges of a bulk crystal in our DFT code (12 atoms): 11 s on 16 vCPUs (AMD EPYC).", "r²SCAN+rVV10 relaxation of a slab in our DFT code, 5 runs (84 to 179 atoms): 139 to 1,872 s each on 16 vCPUs (Intel Xeon).", "r²SCAN+rVV10 single point of a slab in our DFT code, 5 runs (84 to 179 atoms): 71 to 284 s each on 16 vCPUs (Intel Xeon)."]}